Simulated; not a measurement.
{"formula": "Gd6BCl12", "space_group": "R-3", "property": "magnetic ground state among collinear orders", "method": {"name": "r²SCAN+rVV10", "program": "dft", "known_error": "On compounds whose moments are Gd's in our tests, it told rightly whether a magnet has a net moment or is an antiferromagnet in 74 of 88, and gave a net moment to 14 of the 68 antiferromagnets. Its competing phases and elements may have used any of our builds. Put on one zero, their energies agreed within 0.13 meV per atom in nine of ten, but about one magnetic run in fifty ended in another state."}, "notes": ["The moments are spins alone, and a site's is that within a sphere whose radius is about 0.4 of its atom's shortest bond."], "caution": "Some of these results are doubtful; see the notes after them.", "structure": {"cell": {"a": 14.123, "c": 8.905}, "sites": [["Gd", "18f", 0.0421, 0.1646, 0.8219], ["B", "3a", 0, 0, 0], ["Cl", "18f", 0.0313, 0.5865, 0.6643], ["Cl", "18f", 0.048, 0.1859, 0.3408]], "relaxed_in": "r²SCAN+rVV10", "starting_structure": "a guess, made by putting other elements into another crystal's structure, and relaxing or resizing it with learned potentials"}, "values": {"magnetic_order": "ferromagnetic", "kind_of_order_is_decided_in_this_method": false, "net_moment_μB_per_formula_unit": 43.0, "magnetisation_T": 0.98, "site_moments_μB": {"Gd": 7.0, "B": -0.2}, "list_of_orders": [{"order": "parallel spins", "energy_meV_per_magnetic_atom": 0}, {"order": "spins opposed in none of the Gd–Gd pairs at 3.62 Å, 1/3 at 4.28 Å and 1/3 at 5.58 Å", "energy_meV_per_magnetic_atom": 0.3}, {"order": "spins opposed in none of the Gd–Gd pairs at 3.62 Å, 2/3 at 4.28 Å and 2/3 at 5.58 Å", "energy_meV_per_magnetic_atom": 0.7}, {"order": "spins opposed in none of the Gd–Gd pairs at 3.62 Å, all at 4.28 Å and all at 5.58 Å", "energy_meV_per_magnetic_atom": 1.0}]}, "ground_state": {"method": "r²SCAN+rVV10", "program": "dft", "energy_above_hull_meV_per_atom": 21}, "notes_on_the_results": {"notes": ["By their coarse meshes of k-points, the list's energies can be several meV off.", "The magnetic order is undecided, since the lowest states are too close to rank with confidence. One of them has opposed spins and no net moment, and the values are for another. The pairs that Cl bridges at over 140° are Gd–Cl–Gd at 5.58 Å (173°).", "This is the lowest state found from 15 collinear starts. The list's distances and energies, per Gd, are from rougher runs with fewer k-points, on the structure relaxed from parallel spins. With the full k-points, and relaxed only where that promised a gain, the best other state lies 0.4 meV per Gd higher. The gap depends on the order: in r²SCAN+rVV10 and on the same k-points, another state, with opposed spins and no net moment, has a gap that is 0.09 eV wider. The list leaves out further states, from +7.4 up.", "In r²SCAN+rVV10, a gap as narrow as this crystal's is often half the real one, or less."]}}